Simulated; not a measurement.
{"property": "local vibrational modes of a defect", "host": "bixbyite In₂O₃", "formula": "In2O3", "defect": "Si on a site of In paired with an interstitial H", "symbol": "Si_In–H_i", "charge": "+2", "space_group_of_the_host": "Ia-3", "series": ["Local modes of an interstitial H paired with another defect, in bixbyite In₂O₃", "Local modes of Si_In–H_i in bixbyite In₂O₃, by charge", "Local modes of Si_In–H_i(+2) across hosts"], "method": "Every value is calculated by DFT, and not measured, in the plane-wave PAW program VASP 6.6.1, and is in the meta-GGA r²SCAN unless it's under another method's name. The cell has 80 sites, on the lattice of r²SCAN in our DFT code, with one mean-value k-point, a cutoff of 500 eV and the PAW files H_GW, In_d, O_GW_new and Si. Its charge has a uniform background, and its forces no correction for that. Each run began with a rough one in PBEsol, from neutral atoms, whose mismatch in charge can set off a BRMIX warning there. The form and spin that it starts from were the lowest at this charge in HSE06, in a search of many sites, shapes and spins in our DFT code, on an earlier build, in which this charge is stable for some Fermi levels. That leaves out states whose carrier spreads into the host's bands. Such a search misses a lower form in about 4% of cases. r²SCAN relaxed that start, and moved each light atom (H#2 and Si#1) by ±0.02 Å along three axes. The other force constants began as the perfect supercell's in r²SCAN, with guessed springs for new bonds. Those that a local mode needs were then calculated, by further moves along it, until at least 95% of it lay along calculated moves. That analysis is by our own code. To compare methods, the screened hybrid HSE06 and the GGAs PBEsol and RPBE were each set to relax the defect in that cell, and to move it there along the highest of those modes, up to three (only the highest of a degenerate set), allowing for a small change in their shape. All keep that one lattice. Each method's own would change its values. A stretch's anharmonic levels solve Schrödinger's equation on r²SCAN's curve along that mode alone. That leaves out its coupling to bends, rotation and the neighbours' own motion, which matters most for H between two atoms or in a strong hydrogen bond. There is no dispersion term, spin–orbit coupling, temperature or zero-point expansion of the lattice.", "lab_check": "For modes of H, r²SCAN passed a check against 43 measured lines, mostly stretches, in Si, Ge, III–V and II–VI compounds and oxides. Taking the anharmonic fundamental where one is given, it was 3.3% off on average and 12% at worst, and its changes between defects in one host were 15% off, with the right sign in all 61 that were over 3%. Ten of those stretches have only a harmonic value, which was 5% too high on average. With the same anharmonic shifts, HSE06 was about 4% off (mostly too high), PBEsol 6% (mostly too low) and RPBE 3%. For modes of heavier atoms, r²SCAN passed a check against 45 measured lines in semiconductors, with none in an oxide. It found no mode for one. Its harmonic values of the rest were 2.0% off on average and 9% at worst, and its changes between defects in one host were 8% off, with the right sign in 269 of the 270 that were over 3%. HSE06 was about 2% off, and PBEsol and RPBE 3 to 4% too low. Over both H and heavier atoms, 45 isotope shifts were 4.6% off. Most of the measured lines were read in abstracts, reviews and tables, and no mode in a gap of the host's bands was among them.", "known_error": "In 95 defects in oxides, nitrides and other crystals with wide gaps, a cell of about twice this size changed local modes by 0.5% on average and 2.6% at most, but for one that relaxed otherwise. A 2×2×2 k-mesh changed those of about 120 defects by 0.2% on average and 3% at most. Harder PAW files at 950 eV changed 115 defects' modes by 0.5% on average and 7% at most. Moving every atom changed three defects' by at most 0.2%. A mode near a band's edge can count as local in one cell and not in another, and one can be missed if it's weakly localised, above all in a gap, or if it lies mostly on a displaced neighbour. Under 1,000 cm⁻¹ HSE06's values, which come from its forces, are now and then rough. ", "definitions": "A local mode here lies outside the perfect crystal's phonon bands (over 1% above their top, or in a gap and 2.5% clear of them), and has at least 30% of its kinetic energy on the light atoms and their neighbours. The defect's other atoms may have modes of their own, which are given apart, and only where they were calculated and lie over 2% above the bands. The point group is that of the atoms within about 3 Å of the defect, to 0.05 Å. Modes that it makes degenerate are given as one, at their mean, since the cell's shape and its k-points can split them, and can lower the point group too. Wavenumbers are harmonic unless they're called anharmonic, and are for each element's commonest isotope. Whether a mode shows in infrared absorption or Raman scattering isn't calculated. A light atom's force constants and own wavenumbers are with every other atom held, along its three principal axes, and aren't lines of a spectrum. Its quartiles are those of the wavenumbers among which its kinetic energy along that axis is shared once all atoms move. Inside the host's bands these are rough, since they rest mostly on the perfect crystal's force constants, and are no sharp lines. A small v is a vacancy.", "notes": ["The perfect host's force constants were calculated with the PAW file In_d_GW in place of In_d.", "PBEsol has no values, as by our test it relaxed to another structure, or put the unpaired electrons elsewhere.", "RPBE has no values, as by our test it relaxed to another structure, or put the unpaired electrons elsewhere."], "structure_in_r²SCAN": {"shape": "One Si lies 0.31 Å from a 6-fold site of In, with 4 O at 1.67 to 1.70 Å. One H lies between the sites, with 1 O at 0.98 Å. Those two atoms are 3.91 Å apart.", "point_group": "C1", "atoms_Å": {"Si#1": "0.000 0.000 0.000", "H#2": "-2.366 -2.482 1.885", "O#3": "-1.784 -1.798 1.485", "O#4": "1.075 0.873 -0.933", "O#5": "-0.810 -1.072 -1.024", "O#6": "-0.841 0.917 1.149", "O#7": "1.023 -0.919 0.994", "O#8": "-3.466 -3.671 1.207"}, "largest_force_left_eV/Å": 0.01}, "electrons_in_r²SCAN": {"net_spin_μB": 0, "least_gap_within_one_spin_at_the_k_point_eV": 2.36, "energies_of_other_net_spins_above_it_unrelaxed_eV": {"2 μB": 2.42}}, "top_of_the_host's_phonon_bands_in_r²SCAN": "628 cm⁻¹, from the force constants of a perfect cell of 160 sites. Those lack the long-range field of the longest longitudinal optical waves, which may lie higher, or in a gap. Without that field a gap among the optical bands can also close, and a mode in it then isn't listed.", "local_modes": [{"r²SCAN_wavenumber_cm⁻¹": 3386, "degeneracy": 1, "lies": "439% above the host's phonon bands", "motion": "It mainly stretches O#3–H#2.", "shares_of_its_kinetic_energy": {"H#2": 0.94, "O#3": 0.06}, "moves_for_a_longest_of_1": {"H#2": "-0.57 -0.68 0.47", "O#3": "0.04 0.04 -0.03"}, "changes_of_bonds_with_those_moves": {"H#2–O#3": 1.06}, "direction_of_H#2's_move": "9° from a ⟨111⟩ direction", "isotopes_in_r²SCAN": [{"change": "D in place of H at H#2", "wavenumber_cm⁻¹": 2463, "shift_cm⁻¹": -922.8, "ratio_of_H's_to_D's": 1.375}, {"change": "¹⁸O in place of ¹⁶O at O#3", "wavenumber_cm⁻¹": 3375, "shift_cm⁻¹": -10.7}], "anharmonic_in_r²SCAN": {"fundamental_cm⁻¹": "not given, as the stretch pulls on the neighbours too hard for one coordinate to describe it, which makes its harmonic value rough too", "change_in_O#3–H#2_in_Å_and_energy_in_eV": ["-0.260 2.875", "-0.130 0.480", "0.000 0.000", "0.130 0.247", "0.260 0.733", "0.390 1.240", "0.521 1.690"]}, "by_method_cm⁻¹": {"r²SCAN": 3386, "HSE06": 3465}, "methods'_range_as_%_of_their_mean": 2.3}, {"r²SCAN_wavenumber_cm⁻¹": 1010, "degeneracy": 1, "lies": "61% above the host's phonon bands", "motion": "H#2 moves across its bond to O#3: a bend, or wag.", "shares_of_its_kinetic_energy": {"H#2": 0.94, "O#3": 0.04}, "moves_for_a_longest_of_1": {"H#2": "-0.38 -0.25 -0.89"}, "direction_of_H#2's_move": "26° from a ⟨110⟩ direction", "isotopes_in_r²SCAN": [{"change": "D in place of H at H#2", "no_value": "It then mixes with other modes, or no longer counts as local."}, {"change": "¹⁸O in place of ¹⁶O at O#3", "wavenumber_cm⁻¹": 1008, "shift_cm⁻¹": -2.0}], "by_method_cm⁻¹": {"r²SCAN": 1010, "HSE06": 1009}, "methods'_range_as_%_of_their_mean": 0.1}, {"r²SCAN_wavenumber_cm⁻¹": 938, "degeneracy": 1, "lies": "49% above the host's phonon bands", "motion": "H#2 moves across its bond to O#3: a bend, or wag.", "shares_of_its_kinetic_energy": {"H#2": 0.94, "O#3": 0.04}, "moves_for_a_longest_of_1": {"H#2": "0.72 -0.69 -0.12", "O#3": "-0.04 0.04 0.00"}, "direction_of_H#2's_move": "7° from a ⟨110⟩ direction", "isotopes_in_r²SCAN": [{"change": "D in place of H at H#2", "wavenumber_cm⁻¹": 687, "shift_cm⁻¹": -250.9, "ratio_of_H's_to_D's": 1.365}, {"change": "¹⁸O in place of ¹⁶O at O#3", "wavenumber_cm⁻¹": 936, "shift_cm⁻¹": -2.2}], "by_method_cm⁻¹": {"r²SCAN": 938, "HSE06": 966}, "methods'_range_as_%_of_their_mean": 2.9}, {"r²SCAN_wavenumber_cm⁻¹": 811, "degeneracy": 1, "lies": "29% above the host's phonon bands", "motion": "It mainly stretches O#4–Si#1.", "shares_of_its_kinetic_energy": {"O#4": 0.58, "Si#1": 0.36}, "moves_for_a_longest_of_1": {"Si#1": "-0.41 -0.25 0.36", "H#2": "-0.04 -0.06 -0.10", "O#4": "0.64 0.55 -0.54", "O#6": "0.08 -0.02 -0.09", "O#7": "0.07 -0.04 0.05"}, "changes_of_bonds_with_those_moves": {"Si#1–O#4": 1.6, "Si#1–O#6": -0.43}, "direction_of_Si#1's_move": "12° from a ⟨111⟩ direction", "isotopes_in_r²SCAN": [{"change": "³⁰Si in place of ²⁸Si at Si#1", "wavenumber_cm⁻¹": 802, "shift_cm⁻¹": -9.6}, {"change": "¹⁸O in place of ¹⁶O at O#4", "wavenumber_cm⁻¹": 786, "shift_cm⁻¹": -24.8}]}, {"r²SCAN_wavenumber_cm⁻¹": 763, "degeneracy": 1, "lies": "22% above the host's phonon bands", "shares_of_its_kinetic_energy": {"O#7": 0.37, "Si#1": 0.34, "O#6": 0.14, "O#5": 0.07}, "moves_for_a_longest_of_1": {"Si#1": "-0.27 -0.16 -0.65", "H#2": "0.05 0.02 0.09", "O#3": "0.03 0.03 0.10", "O#4": "0.10 0.12 -0.07", "O#5": "0.20 0.29 0.26", "O#6": "-0.31 0.33 0.40", "O#7": "0.57 -0.57 0.59"}, "changes_of_bonds_with_those_moves": {"Si#1–O#5": -1.06, "Si#1–O#6": 0.99, "Si#1–O#7": 1.45}, "direction_of_Si#1's_move": "25° from a ⟨110⟩ direction", "isotopes_in_r²SCAN": [{"change": "³⁰Si in place of ²⁸Si at Si#1", "wavenumber_cm⁻¹": 755, "shift_cm⁻¹": -7.7}, {"change": "¹⁸O in place of ¹⁶O at O#7", "wavenumber_cm⁻¹": 757, "shift_cm⁻¹": -6.2}]}, {"r²SCAN_wavenumber_cm⁻¹": 749, "degeneracy": 1, "lies": "19% above the host's phonon bands", "shares_of_its_kinetic_energy": {"Si#1": 0.32, "O#7": 0.3, "O#5": 0.28}, "moves_for_a_longest_of_1": {"Si#1": "-0.04 0.75 0.19", "H#2": "-0.04 -0.06 -0.07", "O#3": "-0.01 -0.08 -0.06", "O#4": "0.01 0.00 -0.07", "O#5": "-0.47 -0.67 -0.51", "O#6": "0.07 -0.16 -0.18", "O#7": "0.54 -0.63 0.56", "O#8": "0.02 0.04 -0.03"}, "changes_of_bonds_with_those_moves": {"Si#1–O#4": -0.21, "Si#1–O#5": 1.53, "Si#1–O#6": -0.8, "Si#1–O#7": 1.31}, "direction_of_Si#1's_move": "15° from a ⟨100⟩ direction", "isotopes_in_r²SCAN": [{"change": "³⁰Si in place of ²⁸Si at Si#1", "wavenumber_cm⁻¹": 740, "shift_cm⁻¹": -8.6}]}, {"r²SCAN_wavenumber_cm⁻¹": 708, "degeneracy": 1, "lies": "13% above the host's phonon bands", "motion": "It mainly stretches O#6–Si#1.", "shares_of_its_kinetic_energy": {"O#6": 0.38, "O#5": 0.22, "Si#1": 0.22, "O#4": 0.07}, "moves_for_a_longest_of_1": {"Si#1": "0.53 -0.22 0.01", "H#2": "-0.04 -0.04 -0.06", "O#3": "-0.06 0.02 -0.01", "O#4": "0.24 0.28 -0.24", "O#5": "-0.47 -0.49 -0.36", "O#6": "-0.59 0.50 0.63", "O#7": "-0.10 0.04 -0.02"}, "changes_of_bonds_with_those_moves": {"Si#1–O#4": 0.21, "Si#1–O#5": 0.87, "Si#1–O#6": 1.37, "Si#1–O#7": -0.54}, "direction_of_Si#1's_move": "22° from a ⟨100⟩ direction", "isotopes_in_r²SCAN": [{"change": "³⁰Si in place of ²⁸Si at Si#1", "wavenumber_cm⁻¹": 702, "shift_cm⁻¹": -5.4}]}], "light_atoms_in_r²SCAN": [{"atom": "H#2", "neighbours_Å": {"O#3": 0.983}, "nearest_N_O_or_F_that_it_faces": "O#8, at 1.76 Å from it and 2.53 Å from O#3, with an angle of 133° at the H", "principal_axes": [{"axis": "-0.57 -0.68 0.47", "force_constant_eV/Å²": 40.1, "own_wavenumber_cm⁻¹": 3289, "quartiles_cm⁻¹": [3390, 3390, 3390]}, {"axis": "0.39 0.28 0.88", "force_constant_eV/Å²": 3.6, "own_wavenumber_cm⁻¹": 986, "quartiles_cm⁻¹": [1010, 1010, 1010]}, {"axis": "-0.72 0.68 0.11", "force_constant_eV/Å²": 3.1, "own_wavenumber_cm⁻¹": 915, "quartiles_cm⁻¹": [940, 940, 940]}], "harmonic_zero_point_energy_saved_by_D_meV": 92}, {"atom": "Si#1", "neighbours_Å": {"O#4": 1.67, "O#5": 1.689, "O#6": 1.694, "O#7": 1.697}, "principal_axes": [{"axis": "0.64 0.22 -0.74", "force_constant_eV/Å²": 37.0, "own_wavenumber_cm⁻¹": 600, "quartiles_cm⁻¹": [300, 530, 810]}, {"axis": "-0.37 -0.75 -0.54", "force_constant_eV/Å²": 34.7, "own_wavenumber_cm⁻¹": 581, "quartiles_cm⁻¹": [290, 540, 750]}, {"axis": "0.67 -0.62 0.40", "force_constant_eV/Å²": 26.8, "own_wavenumber_cm⁻¹": 510, "quartiles_cm⁻¹": [200, 470, 710]}]}], "bonds_by_method_Å": {"H#2–O#3": {"r²SCAN": 0.983, "HSE06": 0.979}, "H#2···O#8": {"r²SCAN": 1.756, "HSE06": 1.744}, "mean from Si#1 to O#4, O#5, O#6 and O#7": {"r²SCAN": 1.687, "HSE06": 1.684}}, "host_crystal": {"primitive_cell_Å": ["5.0785 5.0785 5.0785", "5.0785 -5.0785 -5.0785", "-5.0785 5.0785 -5.0785"], "supercell_matrices": {"80 sites": [[1, 0, 1], [0, 1, 1], [-1, -1, 0]]}}, "run_times": ["r²SCAN relaxation, force constants and local modes, in VASP, in the small cell (81 atoms): 4,141 s on 16 vCPUs (AMD EPYC).", "HSE06 relaxation and displacements, in VASP, in the small cell (81 atoms): 3,435 s on 32 vCPUs (AMD EPYC).", "PBEsol relaxation and displacements, in VASP, in the small cell (81 atoms): 906 s on 16 vCPUs (AMD EPYC).", "RPBE relaxation and displacements, in VASP, in the small cell (81 atoms): 653 s on 16 vCPUs (AMD EPYC).", "r²SCAN single point at another spin, in VASP, in the small cell (81 atoms): 192 s on 16 vCPUs (AMD EPYC)."]}